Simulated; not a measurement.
{"series": "Wet etching by water, helped by F⁻, with 3 further water molecules: Si(GeH₃)–GeH₃, with H or OH on the centre", "what_changes": "the number of OH groups on the centre", "about": "These values are gathered from the members' own records, and the series may have further members that aren't given here. A pair of members is compared in the methods that have both. The methods disagree on it if two put it in opposite orders, each by more than any stated margin, and it's otherwise too close to tell if one is within that margin. Signs are counted likewise. A percentage is null where the mean size is within the margin. Agreement between methods doesn't show that they're right.", "quantities": [{"quantity": "the free-energy barrier at 25 °C, in kJ/mol, as the largest rise from the separate reactants, their complex or an intermediate", "methods_and_checks": ["Each cluster is a free molecule, whose name gives the bond that breaks after a dash, or as atoms 1 and 2 of its SMILES, and one step's rate isn't a film's etch rate. The functionals' values are def2-TZVPD single points by PySCF 2.15.1, in SMD water unless another continuum is named, on B3LYP-D4's structures, which a learned potential proposed, and with B3LYP-D4's vibrations. Any CCSD(T) is Psi4 1.11's DLPNO, with MP2's correction to the basis limit and ωB97M-V's solvation. The separate reactants are the cluster alone, and the etchant with its waters, each at 1 mol/L but for water, which is pure. Every method's barrier is along the path whose top is the lowest found by ωB97M-V, though it may start from a minimum beside that path, and every method's highest free energy is on that same path, which needn't be the lowest by the other methods. These calculations missed their check against measurements. ωB97M-V's barriers are 13 kJ/mol (17%) off on average for molecules in water, and order 49 of 53 clearly different pairs rightly, but its differences are about as far off as the measured ones are large. Against films' etch rates it's 27 kJ/mol (30%) off for Si, Ge and their compounds, and 44 (54%) too low for metals' oxides. It orders only 24 of 35 clear pairs of films rightly, and wrongly makes nitride faster than silica in dilute HF, and Ge slower than Si in H₂O₂.", "Water's own path also runs in such a bath, so a barrier above water's doesn't mean that this etchant slows the step."], "members": [{"member": "SiH₂(GeH₃)–GeH₃", "note": "Direct.", "ωB97M-V": 106.4, "PBE0-D3(BJ)": 111.8, "r²SCAN-D4": 107.6, "LC-ωPBE-D3(BJ)": 131.2, "ωB97M-V in C-PCM": 93.0}, {"member": "Si(GeH₃)(OH)₂–GeH₃", "note": "Direct.", "ωB97M-V": 75.8, "PBE0-D3(BJ)": 78.4, "r²SCAN-D4": 68.5, "LC-ωPBE-D3(BJ)": 97.5, "ωB97M-V in C-PCM": 63.3}], "agreement": {"margin": 4.0, "all methods": {"on_each_member's_sign": {"agree": 2, "disagree": 0}, "on_each_pair's_order": {"agree": 1, "disagree": 0}}, "PBE0-D3(BJ) against ωB97M-V": {"on_each_member's_sign": {"agree": 2, "disagree": 0}, "on_each_pair's_order": {"agree": 1, "disagree": 0}, "mean_difference": 4.0, "mean_absolute_difference_as_percent_of_the_mean_size": 4.4, "mean_absolute_difference_in_changes_between_members_as_percent_of_their_mean_size": 9.2}, "r²SCAN-D4 against ωB97M-V": {"on_each_member's_sign": {"agree": 2, "disagree": 0}, "on_each_pair's_order": {"agree": 1, "disagree": 0}, "mean_difference": -3.05, "mean_absolute_difference_as_percent_of_the_mean_size": 4.7, "mean_absolute_difference_in_changes_between_members_as_percent_of_their_mean_size": 27.8}, "LC-ωPBE-D3(BJ) against ωB97M-V": {"on_each_member's_sign": {"agree": 2, "disagree": 0}, "on_each_pair's_order": {"agree": 1, "disagree": 0}, "mean_difference": 23.2, "mean_absolute_difference_as_percent_of_the_mean_size": 25.5, "mean_absolute_difference_in_changes_between_members_as_percent_of_their_mean_size": 10.1}, "ωB97M-V in C-PCM against ωB97M-V": {"on_each_member's_sign": {"agree": 2, "disagree": 0}, "on_each_pair's_order": {"agree": 1, "disagree": 0}, "mean_difference": -13.0, "mean_absolute_difference_as_percent_of_the_mean_size": 14.2, "mean_absolute_difference_in_changes_between_members_as_percent_of_their_mean_size": 2.9}}}, {"quantity": "the path's highest free energy above the separate reactants at 25 °C, in kJ/mol", "methods_and_checks": ["Each cluster is a free molecule, whose name gives the bond that breaks after a dash, or as atoms 1 and 2 of its SMILES, and one step's rate isn't a film's etch rate. The functionals' values are def2-TZVPD single points by PySCF 2.15.1, in SMD water unless another continuum is named, on B3LYP-D4's structures, which a learned potential proposed, and with B3LYP-D4's vibrations. Any CCSD(T) is Psi4 1.11's DLPNO, with MP2's correction to the basis limit and ωB97M-V's solvation. The separate reactants are the cluster alone, and the etchant with its waters, each at 1 mol/L but for water, which is pure. Every method's barrier is along the path whose top is the lowest found by ωB97M-V, though it may start from a minimum beside that path, and every method's highest free energy is on that same path, which needn't be the lowest by the other methods. These calculations missed their check against measurements. ωB97M-V's barriers are 13 kJ/mol (17%) off on average for molecules in water, and order 49 of 53 clearly different pairs rightly, but its differences are about as far off as the measured ones are large. Against films' etch rates it's 27 kJ/mol (30%) off for Si, Ge and their compounds, and 44 (54%) too low for metals' oxides. It orders only 24 of 35 clear pairs of films rightly, and wrongly makes nitride faster than silica in dilute HF, and Ge slower than Si in H₂O₂.", "Water's own path also runs in such a bath, so a barrier above water's doesn't mean that this etchant slows the step."], "members": [{"member": "SiH₂(GeH₃)–GeH₃", "ωB97M-V": 106.4, "PBE0-D3(BJ)": 111.8, "r²SCAN-D4": 107.6, "LC-ωPBE-D3(BJ)": 131.2, "ωB97M-V in C-PCM": 93.0}, {"member": "Si(GeH₃)(OH)₂–GeH₃", "ωB97M-V": 75.8, "PBE0-D3(BJ)": 78.4, "r²SCAN-D4": 68.5, "LC-ωPBE-D3(BJ)": 97.5, "ωB97M-V in C-PCM": 63.3}], "agreement": {"margin": 4.0, "all methods": {"on_each_member's_sign": {"agree": 2, "disagree": 0}, "on_each_pair's_order": {"agree": 1, "disagree": 0}}, "PBE0-D3(BJ) against ωB97M-V": {"on_each_member's_sign": {"agree": 2, "disagree": 0}, "on_each_pair's_order": {"agree": 1, "disagree": 0}, "mean_difference": 4.0, "mean_absolute_difference_as_percent_of_the_mean_size": 4.4, "mean_absolute_difference_in_changes_between_members_as_percent_of_their_mean_size": 9.2}, "r²SCAN-D4 against ωB97M-V": {"on_each_member's_sign": {"agree": 2, "disagree": 0}, "on_each_pair's_order": {"agree": 1, "disagree": 0}, "mean_difference": -3.05, "mean_absolute_difference_as_percent_of_the_mean_size": 4.7, "mean_absolute_difference_in_changes_between_members_as_percent_of_their_mean_size": 27.8}, "LC-ωPBE-D3(BJ) against ωB97M-V": {"on_each_member's_sign": {"agree": 2, "disagree": 0}, "on_each_pair's_order": {"agree": 1, "disagree": 0}, "mean_difference": 23.2, "mean_absolute_difference_as_percent_of_the_mean_size": 25.5, "mean_absolute_difference_in_changes_between_members_as_percent_of_their_mean_size": 10.1}, "ωB97M-V in C-PCM against ωB97M-V": {"on_each_member's_sign": {"agree": 2, "disagree": 0}, "on_each_pair's_order": {"agree": 1, "disagree": 0}, "mean_difference": -13.0, "mean_absolute_difference_as_percent_of_the_mean_size": 14.2, "mean_absolute_difference_in_changes_between_members_as_percent_of_their_mean_size": 2.9}}}]}